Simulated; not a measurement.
{"series": "Adsorption of the hydrides of Si, P, S and Cl on hydroxylated tetragonal SrTiO₃(001), SrO-ended, with 3.3 OH that bridge two Sr and 3.3 lattice OH per nm²", "what_changes": "the element", "about": "These values are gathered from the members' own records, and the series may have further members that aren't given here. A pair of members is compared in the methods that have both. The methods disagree on it if two put it in opposite orders, each by more than any stated margin, and it's otherwise too close to tell if one is within that margin. Signs are counted likewise. A percentage is null where the mean size is within the margin. Agreement between methods doesn't show that they're right.", "quantities": [{"quantity": "adsorption energy, in eV", "methods_and_checks": ["Plane-wave PAW DFT, with one adsorbate in a periodic slab's cell. A learned potential proposed the poses, r²SCAN+rVV10 relaxed the best, and the other functionals took its lowest structure, which they relaxed again on metals and left as it was elsewhere, so another form may be lower in them. Each value is for the lowest structure found in which the adsorbate stays whole, counted from the clean slab and the free adsorbate, and is negative for binding. A member that reacted in every start, or in effect in its lowest structure, is missing. Reactions weren't searched for and no barrier was calculated, so a member with no remark on a lower product may be only metastable too. Members can also differ in their cell, as each one's coverage shows, and unlike surfaces in their slab's thickness and in how fully they're ended."], "members": [{"member": "SiH4", "note": "0.8 per nm²; Si bonded to the surface's O at 1.80 Å; counted from a metastable form of the clean slab; its class is unchecked against measurements", "r²SCAN+rVV10": -1.25, "rev-vdW-DF2": -0.9, "RPBE-D3": -0.79, "HSE06-D3": -1.4, "ωB97M-V": -1.21}, {"member": "PH3", "note": "0.8 per nm²; P bonded to the surface's Sr at 3.33 Å; counted from a metastable form of the clean slab; its class is unchecked against measurements", "r²SCAN+rVV10": -0.42, "rev-vdW-DF2": -0.35, "RPBE-D3": -0.4, "HSE06-D3": -0.51, "ωB97M-V": -0.4}, {"member": "H2S", "note": "0.8 per nm²; S bonded to the surface's Sr at 3.38 Å, hydrogen-bonded; counted from a metastable form of the clean slab; the search also met a lower product of a reaction, at -1.37 eV in r²SCAN+rVV10; its class is unchecked against measurements", "r²SCAN+rVV10": -0.69, "rev-vdW-DF2": -0.6, "RPBE-D3": -0.58, "HSE06-D3": -0.73, "ωB97M-V": -0.6}, {"member": "HCl", "note": "0.8 per nm²; Cl partly bonded to the surface's Sr at 3.43 Å; counted from a metastable form of the clean slab; its class is unchecked against measurements; its own record has a doubt. ", "r²SCAN+rVV10": -0.31, "rev-vdW-DF2": -0.25, "RPBE-D3": -0.2, "HSE06-D3": -0.32, "ωB97M-V": -0.3}], "agreement": {"margin": 0.05, "all methods": {"on_each_member's_sign": {"agree": 4, "disagree": 0}, "on_each_pair's_order": {"agree": 6, "disagree": 0}}, "rev-vdW-DF2 against r²SCAN+rVV10": {"on_each_member's_sign": {"agree": 4, "disagree": 0}, "on_each_pair's_order": {"agree": 6, "disagree": 0}, "mean_difference": 0.142, "mean_absolute_difference_as_percent_of_the_mean_size": 21.3, "mean_absolute_difference_in_changes_between_members_as_percent_of_their_mean_size": 28.8}, "RPBE-D3 against r²SCAN+rVV10": {"on_each_member's_sign": {"agree": 4, "disagree": 0}, "on_each_pair's_order": {"agree": 6, "disagree": 0}, "mean_difference": 0.175, "mean_absolute_difference_as_percent_of_the_mean_size": 26.2, "mean_absolute_difference_in_changes_between_members_as_percent_of_their_mean_size": 42.7}, "HSE06-D3 against r²SCAN+rVV10": {"on_each_member's_sign": {"agree": 4, "disagree": 0}, "on_each_pair's_order": {"agree": 6, "disagree": 0}, "mean_difference": -0.0725, "mean_absolute_difference_as_percent_of_the_mean_size": 10.9, "mean_absolute_difference_in_changes_between_members_as_percent_of_their_mean_size": 15.2}, "ωB97M-V against r²SCAN+rVV10": {"on_each_member's_sign": {"agree": 4, "disagree": 0}, "on_each_pair's_order": {"agree": 6, "disagree": 0}, "mean_difference": 0.04, "mean_absolute_difference_as_percent_of_the_mean_size": 6.0, "mean_absolute_difference_in_changes_between_members_as_percent_of_their_mean_size": 8.4}}}]}